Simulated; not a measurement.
{"formula": "KRhSnO4", "space_group": "Imma", "property": "effective masses", "method": {"name": "r²SCAN without spin–orbit coupling or phonons, as the bare bands' conductivity masses, averaged over each edge's carriers at 300 K", "program": "The DFT code and BoltzTraP2 26.3.1"}, "notes": ["A carrier's mass is the harmonic mean over directions.", "The distance to the next band is the least at one k-point, among the states within 0.1 eV of the edge.", "Coordinates of k are in the reciprocal axes of the conventional cell.", "The remaining notes are on the crystal's structure and ground state.", "In our tests on compounds of Rh, Ir, Pd, Pt or Au with oxygen or a halogen, the gap in r²SCAN was typically 30 to 50% narrower than HSE06's, which may itself be too wide."], "caution": "Some of these results are doubtful; see the notes after them.", "values": {"electron_mass_mₑ": 0.96, "electron_masses_by_direction_mₑ": {"along c": 0.72, "along a": 1.1, "along b": 1.2}, "electron_density_of_states_mass_mₑ": 0.95, "effective_density_of_conduction_states_at_300_K_per_cm3": 2.3e+19, "conduction_bottom_at": "zone-boundary point k = (0, 0, 1)", "distance_to_the_next_conduction_band_eV": 0.37, "hole_mass_mₑ": 6.3, "hole_masses_by_direction_mₑ": {"along a": 3.1, "along b": 12, "along c": 14}, "hole_density_of_states_mass_mₑ": 19, "effective_density_of_valence_states_at_300_K_per_cm3": 2e+21, "valence_top_at": "near k = (0.24, 0.5, 0.5)", "distance_to_the_next_valence_band_eV": 0.03}, "structure": {"cell": {"a": 6.608, "b": 6.543, "c": 9.057}, "sites": [["K", "4e", 0, 0.25, 0.625], ["Rh", "4c", 0.25, 0.25, 0.25], ["Sn", "4a", 0, 0, 0], ["O", "8h", 0, 0.0559, 0.2276], ["O", "8i", 0.2026, 0.25, 0.0213]], "relaxed_in": "r²SCAN", "starting_structure": "a guess, made by putting other elements into a structure that a learned potential had relaxed, and scaling its cell"}, "ground_state": {"method": "r²SCAN", "program": "dft", "energy_above_hull_meV_per_atom": 135, "magnetic_order": "none"}, "notes_on_the_results": {"notes": ["The gap of these bands, 1.64 eV, is well under HSE06's with spin–orbit coupling, 3.08, but HSE06 can overstate the gaps of such compounds, so either may be the nearer."], "on_the_method": {"known_error": "We have no test on bands as narrow as its holes', whose masses depend strongly on the functional, and whose real carriers often hop as small polarons."}}, "run_times": {"this_property": ["r²SCAN single point with band energies, 2 runs (14 atoms, 48 k-points): 13 s (bands at 1 k-point) and 22 s (bands at 58 k-points) on 4 vCPUs (Intel Xeon).", "r²SCAN single point with band energies, 5 runs (14 atoms, 48 k-points): from 7 s (bands at 320 k-points) to 24 s (bands at 294 k-points) on 16 vCPUs, summing to 70 s.", "BoltzTraP2, band interpolation and Boltzmann transport (14 atoms, 6 bands, 819 irreducible k-points): 26 s on 4 vCPUs (AMD EPYC).", "Together these used 23 vCPU-minutes."]}}